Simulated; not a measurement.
{"property": "segregation of a dopant, solute or vacancy to a planar fault", "host": "SiC", "host_structure": "zinc-blende", "fault": "antiphase boundary on (1 1 0)", "guest": "Al on a site of C, at a charge of −1", "series": ["Guests on sites of C at the antiphase boundary on (1 1 0) in zinc-blende SiC"], "definition": "A segregation energy is that of the cell with the guest at a site, less that with it at the reference, 8.5 Å from the fault's middle. A negative one means that the fault binds the guest. The two elements change places across the boundary, so that as built like atoms bond, as many of each. As the clean fault relaxed, its two sides moved 0.4 Å sideways from the ideal structure's. The cell has a uniform background of opposite charge, and no free carriers. The record is for this charge alone, which needn't be the stable one.", "method": "r²SCAN, with plane waves and PAW, in a fixed periodic cell of 352 sites, in which the faults lie 17 Å apart and the guest 10.7 Å from its images. The learned potential PET-MAD, which knows no charge, relaxed 24 starts, with the guest or its neighbours pushed off each site. r²SCAN relaxed every atom, from each ideal site and from a form off it, shaken and without symmetry. The plane waves faded out smoothly about a cutoff of 390 eV, with Gaussian smearing of 0.01 eV, and energies are taken to zero width. The k-mesh was 2×2×1, shifted off Γ. The DFT code's search for lower electronic states ran on each final structure, and included magnetic ones. HSE06 and PBEsol repeated the main sites as single points on r²SCAN's structures, at 390 and 390 eV. The structures were scaled by 1.000 for PBEsol, which brings the pure host to that functional's own volume. There is no spin–orbit coupling, and no vibration or temperature. Neighbours are listed out to 2.30 Å, or to 1.22 times the nearest one's distance if that is more.", "known_errors": "No segregation energy has been checked against a measurement. Wider or longer cells moved ten guests' energies by 0.003 eV (3%) on average, and at most by 0.019. A search with about three times the starts, and harder shakes, changed one of 32 cases drawn at random by over 0.01 eV: an interstitial H, by 0.08. None of those guests had a lone pair.", "doubts": ["Some of these results are doubtful; see the notes after them."], "segregation_energy_on_the_site_nearest_the_fault's_middle_eV": {"r2SCAN": -3.913, "HSE06": -3.813, "PBEsol": -3.534}, "agreement": "The methods agree on the sign. They span 0.379, or 10% of their mean size.", "sites": [{"height_ang": -0.74, "segregation_energy_eV": {"r2SCAN": -3.913, "HSE06": -3.813, "PBEsol": -3.534}, "r2SCAN": {"without_the_guest": {"neighbours_ang": "1 C at 1.638, 2 Si at 1.894, 1 Si at 1.925"}, "neighbours_ang": "1 C at 1.875, 2 Si at 2.234, 1 Si at 2.288", "move_off_the_site_ang": 0.22, "gap_on_a_mesh_that_misses_the_band_edges_eV": 0.3}}, {"height_ang": -2.4, "segregation_energy_eV": {"r2SCAN": -0.009, "HSE06": 0.01, "PBEsol": -0.063}, "r2SCAN": {"without_the_guest": {"neighbours_ang": "2 Si at 1.868, 2 Si at 1.884"}, "neighbours_ang": "3 Si at 2.174, 1 Si at 2.188", "move_off_the_site_ang": 0.06, "gap_on_a_mesh_that_misses_the_band_edges_eV": 0.34}}, {"height_ang": -3.88, "segregation_energy_eV": {"r2SCAN": -0.421}, "r2SCAN": {"without_the_guest": {"neighbours_ang": "2 Si at 1.886, 2 Si at 1.899"}, "neighbours_ang": "2 Si at 2.184, 1 Si at 2.196, 1 Si at 2.204", "move_off_the_site_ang": 0.04, "gap_on_a_mesh_that_misses_the_band_edges_eV": 0.33}}, {"height_ang": -5.44, "segregation_energy_eV": {"r2SCAN": 0.071}, "r2SCAN": {"without_the_guest": {"neighbours_ang": "2 Si at 1.881, 2 Si at 1.886"}, "neighbours_ang": "4 Si at 2.179", "move_off_the_site_ang": 0.02, "gap_on_a_mesh_that_misses_the_band_edges_eV": 0.35}}, {"height_ang": -6.97, "segregation_energy_eV": {"r2SCAN": -0.185}, "r2SCAN": {"without_the_guest": {"neighbours_ang": "4 Si at 1.889"}, "neighbours_ang": "2 Si at 2.182, 2 Si at 2.189", "move_off_the_site_ang": 0.01, "gap_on_a_mesh_that_misses_the_band_edges_eV": 0.31}}, {"height_ang": 8.52, "role": "the reference", "stands_at_eV": 0.0, "r2SCAN": {"without_the_guest": {"neighbours_ang": "4 Si at 1.885"}, "neighbours_ang": "4 Si at 2.181", "move_off_the_site_ang": 0.0, "gap_on_a_mesh_that_misses_the_band_edges_eV": 0.32}}], "clean_fault_r2SCAN": {"energy_mJ_per_m2": 2265, "expansion_along_the_normal_ang": 0.091, "volume_for_each_site_ang3": 10.39}, "perfect_crystal_r2SCAN": {"space_group": "F-43m (216)", "unstrained_cell_to_which_the_indices_refer": {"a_ang": 4.356, "b_ang": 4.356, "c_ang": 4.356, "alpha": 90.0, "beta": 90.0, "gamma": 90.0}, "bulk_modulus_at_fixed_shape_and_sites_GPa": 227, "unstrained_gap_eV": 1.72}, "structures_r2SCAN": {"about": "The atoms are those nearest the guest, in Å from it, with z along the fault's normal.", "cell_ang": [[6.161, -8.713, 0.0], [6.161, 8.713, 0.0], [0.0, 0.0, 34.066]], "at_a_height_of_-0.74_ang": ["Al 0.000 0.000 0.000", "C 0.000 0.849 1.672", "Si 1.814 -1.246 -0.384", "Si -1.814 -1.246 -0.383", "Si 0.000 1.194 -1.952", "Si 1.539 1.806 1.472", "Si -1.539 1.806 1.472", "Si 0.000 -0.394 2.981", "C 3.181 0.050 -0.229", "C -3.182 0.050 -0.229", "Si 1.590 -2.589 1.405", "Si -1.590 -2.589 1.404", "C 1.574 -2.222 -1.953", "C -1.575 -2.222 -1.953", "C 1.572 2.244 -1.932", "C -1.573 2.244 -1.932", "C 3.084 0.699 1.271", "C -3.084 0.699 1.271", "C 0.000 0.014 -3.442"], "at_the_reference": ["Al 0.000 0.000 0.000", "Si -1.774 1.265 0.000", "Si 1.774 1.265 0.000", "Si 0.000 -1.252 -1.788", "Si 0.000 -1.252 1.788", "C 3.173 -0.003 0.000", "C -3.173 -0.003 0.000", "C -1.593 -2.247 -1.606", "C -1.593 -2.247 1.606", "C 1.593 -2.247 -1.606", "C 1.593 -2.247 1.606", "C -1.587 2.252 -1.609", "C -1.587 2.252 1.609", "C 1.587 2.252 -1.609", "C 1.587 2.252 1.609", "C 0.000 0.007 -3.195", "C 0.000 0.007 3.195"]}, "notes_on_the_results": {"doubts": ["The two farthest sites differ by 0.185 eV, or 5% of the largest energy near the fault, so the reference is that uncertain."]}, "run_times": ["r²SCAN relaxation of the perfect crystal, in the DFT code (2 atoms): 8 s on 8 vCPUs (AMD EPYC).", "a search of a boundary's structures on the learned potential PET-MAD (44 atoms): 53 s on 16 vCPUs (Intel Xeon).", "r²SCAN relaxation of a fault, with single points of it and of the perfect crystal, in the DFT code (44 atoms): 201 s on 16 vCPUs (AMD EPYC).", "a search of a guest's sites and forms on the learned potential PET-MAD (352 atoms): 212 s on 16 vCPUs (Intel Xeon).", "r²SCAN runs of the wide cell without a guest, in the DFT code, 2 runs (352 atoms): 21 to 88 s each on 16 vCPUs (AMD EPYC).", "r²SCAN relaxation and single point of a guest at one site, in the DFT code, 12 runs (352 atoms): 460 to 1,172 s each on 16 vCPUs (AMD EPYC, Intel Xeon, Intel Xeon 6975P-C).", "HSE06 single points on r²SCAN's structures, in the DFT code (352 atoms): 64 s on one H100.", "PBEsol search for the perfect crystal's volume, in the DFT code (2 atoms): 3 s on 8 vCPUs (AMD EPYC).", "PBEsol single points on r²SCAN's structures, in the DFT code, 3 runs (352 atoms): 239 to 540 s each on 16 vCPUs (AMD EPYC, Intel Xeon, Intel Xeon 6975P-C)."]}